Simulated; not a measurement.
{"material": "P-6m2 InSe(0001) on P4/n SrBr₂(100)", "family": "junctions of semiconductors and insulators", "design": {"substrate": "SrBr2", "film": "InSe P-6m2", "fit": 1}, "method": "One abrupt interface between two stoichiometric slabs in vacuum, at 0 K, with the film strained to the substrate. Indices are on the axes of each space group's standard setting. Each crystal was relaxed beforehand in r²SCAN+rVV10 in VASP. The learned potential PET-MAD ranked its faces and endings, and with D3 chose the arrangement, and but for magnetic metals and some other magnets set the film's thinning and inner displacements and each slab's far face, which DFT holds as they are. r²SCAN+rVV10 in our DFT code (PAW, 480 eV, dipole correction) relaxed up to 6 Å on each side of the interface, and the same atoms of each slab alone, for up to three pairs of endings. The values are those of the pair with the highest work of separation less the cost of its two cuts, which is the potential's less what the bare slabs gain in DFT. Band edges are those of the unstrained bulk crystals in HSE06, plus any spin–orbit shift from r²SCAN in VASP, lined up by the atoms' potentials in each slab's middle, and followed to the interface along any field there.", "check_against_measurements": {"summary": "The valence offsets were compared with published measurements on 103 pairs, whatever face was measured, and the conduction offsets on 40, many of them derived from measured gaps. They were 0.91 and 0.93 eV off (root mean square). Half of the valence offsets were within 0.38 eV, but 19 missed by over 1 eV, and the worst by 3.9 eV. Sorted afterwards, those with a face that is said to be made neutral by a partly filled plane, or with a warning of a field, did no better than predicting no change, and those with a gap of over 6 eV were about 1.2 eV off. The work and the dipole are unchecked. About a fifth of the library was added after this comparison: most of its magnets, ordered alloys and semimetals, every crystal of over 24 atoms, and those with Pr, Nd or a noble gas.", "properties": {"valence offset": {"bar": "missed, with a mean error in a change of 0.92 eV, against a bar of 0.35 and 1.76 for predicting no change", "least_change_taken_as_resolved": "0.95 eV"}, "conduction offset": {"bar": "missed, with a mean error in a change of 0.70 eV, against a bar of 0.35 and 1.42 for predicting no change", "least_change_taken_as_resolved": "0.95 eV"}}}, "warnings": ["Only those faces of SrBr₂ that have small cells were tried, so it may have one of lower energy.", "Nothing tests how far the two crystals would react in time, or whether this interface could be grown. Other faces, endings or oxygen contents can give very different values."], "substrate": {"formula": "SrBr2", "space_group": "P4/n", "lattice_lengths_A": [11.598, 11.598, 7.085], "face": "(100)", "cells_in_the_ending": 1, "outer_planes_before_relaxing": "Br₂, Sr₂ at 0.6 Å, Br₂ at 1.4 Å, SrBr₂ at 2.4 Å", "on_the_relaxed_bare_face": "each element's outermost atom lies at a depth of 0.0 Å for Br and 1.2 Å for Sr", "hse06_gap_eV": 5.51, "r2scan_rvv10_gap_without_spin_orbit_coupling_eV": 5.03, "spin_orbit_coupling_included": true, "bare_ionisation_energy_eV": 7.19, "bare_electron_affinity_eV": 1.68}, "film": {"formula": "InSe", "space_group": "P-6m2", "lattice_lengths_A": [4.026, 4.026, 16.891], "face": "(0001)", "cells_in_the_ending": 1, "outer_planes_before_relaxing": "Se, In at 1.3 Å", "on_the_relaxed_bare_face": "each element's outermost atom lies at a depth of 0.0 Å for Se and 1.3 Å for In", "note": "The lattice lengths are the unstrained crystal's, and the bare levels the strained film's.", "hse06_gap_eV": 1.1, "r2scan_rvv10_gap_without_spin_orbit_coupling_eV": 0.79, "spin_orbit_coupling_included": true, "bare_ionisation_energy_eV": 5.64, "bare_electron_affinity_eV": 4.54}, "fit": "6 cells of InSe(0001) on 1 of SrBr₂(100), with [10-10] along [001], in 82.2 Å² and 156 atoms; the film is strained by +1.6% and −4.0% in the plane and +0.9% along its normal", "values": {"valence_offset_eV": 1.23, "conduction_offset_eV": -3.18, "work_of_separation_J_per_m2": 0.24, "shortest_distance_across_A": 3.43, "interface_dipole_eV": -0.32, "alignment": "straddling (type I), with the lower conduction edge in InSe and the higher valence edge in InSe"}, "standard_errors": {}, "definitions": {"valence_offset_eV": "The film's valence edge less the substrate's.", "conduction_offset_eV": "The film's conduction edge less the substrate's.", "work_of_separation_J_per_m2": "The energy to part the interface into two relaxed slabs, with the film still strained.", "shortest_distance_across_A": "The shortest distance between an atom of the substrate and one of the film.", "interface_dipole_eV": "How far joining raises the film's levels against the substrate's, from where a common vacuum level puts them."}, "search": ["the learned potential PET-MAD, with D3's dispersion, relaxed 48 placings of 3 pairs of endings, and has a work of separation of 0.28 J/m² for this one", "SrBr₂ ends, before relaxing and in one cell of its face, in Br₂, Sr₂ at 0.6 Å, Br₂ at 1.4 Å, SrBr₂ at 2.4 Å", "InSe ends, before relaxing and in one cell of its face, in Se, In at 1.3 Å"], "other_endings": ["in the same DFT with SrBr₂ ending in Br, Br at 0.9 Å, Sr₂ at 1.6 Å, Br₂ at 2.3 Å (the cut goes through a plane of Br₂, and leaves it partly filled, with Br), which ranks 0.07 J/m² behind: valence offset +2.09 eV, conduction offset −2.32 eV, dipole +0.08 eV and work of separation 0.13 J/m², with a bare ionisation energy of 7.65 eV for SrBr₂ and Se–Br nearest across (its joined cell's furthest atom, of Br, moved 1.14 Å; less sure, for a rearranged bare slab)", "in the same DFT with SrBr₂ ending in Br, Br at 0.9 Å, Sr₂ at 1.6 Å, Br₂ at 2.3 Å (the cut goes through a plane of Br₂, and leaves it partly filled, with Br), which ranks 0.08 J/m² behind: valence offset +1.83 eV, conduction offset −2.58 eV, dipole −0.07 eV and work of separation 0.12 J/m², with a bare ionisation energy of 7.54 eV for SrBr₂ and Se–Br nearest across (its joined cell's furthest atom, of Br, moved 1.22 Å; less sure, for a rearranged joined cell and a rearranged bare slab)"], "bonding": "shortest distance across 3.43 Å (Se–Sr, the film's atom first); contacts within 1.17 times their covalent radii and 0.7 Å of both atoms' shortest: Se–Sr 2.4 per nm² at 3.43–3.52 Å", "structure": {"cell_A": [[7.085, 0.0, 0.0], [0.0, 11.598, 0.0], [0.0, 0.0, 69.12]], "symbols": "Br Br Sr Sr Br Br Sr Br Br Br Br Sr Sr Br Br Br Br Sr Sr Br Br Sr Br Br Br Br Sr Sr Br Br Br Br Sr Sr Br Br Sr Br Br Br Br Sr Sr Br Br Br Br Sr Sr Br Br Sr Br Br Br Br Sr Sr Br Br Se In In Se Se In In Se Se In In Se Se In In Se Se In In Se Se In In Se Se In In Se Se In In Se Se In In Se Se In In Se Se In In Se Se In In Se Se In In Se Se In In Se Se In In Se Se In In Se Se In In Se Se In In Se Se In In Se Se In In Se Se In In Se Se In In Se Se In In Se Se In In Se", "substrate_atoms": 60, "positions_from_the_learned_potential_A": [[4.48, 1.16, 6.78], [0.74, 10.4, 6.71], [5.27, 3.66, 7.94], [1.83, 8.13, 8.03], [4.65, 8.9, 8.36], [0.86, 2.47, 8.36], [6.13, 11.53, 9.01], [6.99, 5.93, 9.09], [3.39, 5.66, 9.16], [0.66, 9.24, 10.5], [4.36, 2.34, 10.48], [1.67, 3.87, 11.01], [5.24, 7.52, 11.17], [0.68, 1.0, 11.7], [4.4, 10.5, 11.71], [2.64, 6.89, 12.66], [6.33, 4.78, 12.7], [1.76, 9.88, 13.23], [5.32, 1.88, 13.39], [2.64, 3.35, 14.02], [6.33, 8.21, 14.09], [1.0, 5.8, 15.11], [0.0, 0.0, 15.11], [3.54, 0.0, 15.11], [6.33, 3.39, 16.13], [2.64, 8.25, 16.2], [5.32, 9.72, 16.83], [1.76, 1.72, 16.99], [6.33, 6.82, 17.52], [2.64, 4.71, 17.56], [4.45, 1.09, 18.46], [0.76, 10.58, 18.49], [5.32, 4.08, 19.03], [1.76, 7.68, 19.19], [4.45, 9.15, 19.82], [0.76, 2.41, 19.89], [6.08, 0.0, 20.91], [0.0, 5.8, 20.91], [3.54, 5.8, 20.91], [0.76, 9.18, 21.93], [4.45, 2.45, 22.0], [1.76, 3.92, 22.63], [5.32, 7.52, 22.79], [0.76, 1.02, 23.32], [4.45, 10.51, 23.36], [2.66, 6.88, 24.23], [6.35, 4.79, 24.27], [1.86, 9.9, 24.91], [5.44, 1.91, 25.07], [2.69, 3.32, 25.5], [6.38, 8.26, 25.53], [1.0, 5.84, 26.71], [0.17, 11.47, 27.02], [3.74, 0.14, 26.96], [6.32, 3.31, 27.68], [2.49, 8.45, 27.65], [5.29, 9.34, 28.17], [1.86, 2.12, 28.3], [6.24, 6.73, 28.88], [2.85, 4.8, 28.8], [2.63, 0.95, 62.41], [0.32, 0.95, 61.11], [0.33, 0.96, 58.32], [2.64, 0.96, 57.03], [1.44, 2.88, 53.89], [2.67, 0.95, 52.59], [2.67, 0.95, 49.8], [1.44, 2.89, 48.51], [2.64, 0.95, 45.37], [0.33, 0.95, 44.07], [0.33, 0.96, 41.29], [2.64, 0.96, 40.0], [1.44, 2.88, 36.85], [2.67, 0.95, 35.58], [2.67, 0.9, 32.79], [1.42, 2.85, 31.53], [2.63, 4.82, 62.41], [0.32, 4.82, 61.11], [0.33, 4.82, 58.32], [2.64, 4.82, 57.03], [1.44, 6.75, 53.89], [2.67, 4.82, 52.59], [2.67, 4.82, 49.8], [1.44, 6.75, 48.51], [2.64, 4.82, 45.37], [0.33, 4.82, 44.07], [0.33, 4.82, 41.29], [2.64, 4.82, 40.0], [1.44, 6.75, 36.85], [2.67, 4.81, 35.55], [2.72, 4.84, 32.76], [1.49, 6.75, 31.46], [6.17, 2.88, 62.41], [3.86, 2.89, 61.11], [3.87, 2.89, 58.32], [6.19, 2.89, 57.03], [4.98, 4.82, 53.89], [6.21, 2.88, 52.59], [6.21, 2.89, 49.8], [4.98, 4.82, 48.51], [6.19, 2.88, 45.37], [3.87, 2.88, 44.07], [3.87, 2.89, 41.29], [6.19, 2.89, 40.0], [4.98, 4.82, 36.85], [6.21, 2.88, 35.58], [6.17, 2.88, 32.8], [5.02, 4.8, 31.49], [2.63, 8.68, 62.41], [0.32, 8.68, 61.11], [0.33, 8.69, 58.32], [2.64, 8.69, 57.03], [1.44, 10.62, 53.89], [2.67, 8.68, 52.59], [2.67, 8.69, 49.8], [1.44, 10.62, 48.51], [2.64, 8.68, 45.37], [0.33, 8.68, 44.07], [0.33, 8.69, 41.29], [2.64, 8.69, 40.0], [1.44, 10.62, 36.85], [2.67, 8.68, 35.57], [2.63, 8.68, 32.78], [1.42, 10.61, 31.43], [6.17, 6.75, 62.41], [3.86, 6.75, 61.11], [3.87, 6.76, 58.32], [6.19, 6.76, 57.03], [4.98, 8.68, 53.89], [6.21, 6.75, 52.59], [6.21, 6.75, 49.8], [4.98, 8.69, 48.51], [6.19, 6.75, 45.37], [3.87, 6.75, 44.07], [3.87, 6.76, 41.29], [6.19, 6.76, 40.0], [4.98, 8.68, 36.85], [6.21, 6.75, 35.54], [6.26, 6.73, 32.74], [4.97, 8.72, 31.52], [6.17, 10.62, 62.41], [3.86, 10.62, 61.11], [3.87, 10.62, 58.32], [6.19, 10.62, 57.03], [4.98, 0.95, 53.89], [6.21, 10.61, 52.59], [6.21, 10.62, 49.8], [4.98, 0.95, 48.51], [6.19, 10.62, 45.37], [3.87, 10.62, 44.07], [3.87, 10.62, 41.29], [6.19, 10.62, 40.0], [4.98, 0.95, 36.85], [6.21, 10.62, 35.57], [6.21, 10.66, 32.78], [4.96, 0.95, 31.43]], "relaxed_positions_A": [[4.48, 1.16, 6.78], [0.74, 10.4, 6.71], [5.27, 3.66, 7.94], [1.83, 8.13, 8.03], [4.65, 8.9, 8.36], [0.86, 2.47, 8.36], [6.13, 11.53, 9.01], [6.99, 5.93, 9.09], [3.39, 5.66, 9.16], [0.66, 9.24, 10.5], [4.36, 2.34, 10.48], [1.67, 3.87, 11.01], [5.24, 7.52, 11.17], [0.68, 1.0, 11.7], [4.4, 10.5, 11.71], [2.64, 6.89, 12.66], [6.33, 4.78, 12.7], [1.76, 9.88, 13.23], [5.32, 1.88, 13.39], [2.64, 3.35, 14.02], [6.33, 8.21, 14.09], [1.0, 5.8, 15.11], [0.0, 0.0, 15.11], [3.54, 0.0, 15.11], [6.33, 3.39, 16.13], [2.64, 8.25, 16.2], [5.32, 9.72, 16.83], [1.76, 1.72, 16.99], [6.33, 6.82, 17.52], [2.64, 4.71, 17.56], [4.45, 1.09, 18.46], [0.76, 10.58, 18.49], [5.32, 4.08, 19.03], [1.76, 7.68, 19.19], [4.45, 9.15, 19.82], [0.76, 2.41, 19.89], [6.08, 0.0, 20.91], [0.0, 5.8, 20.91], [3.54, 5.8, 20.91], [0.76, 9.18, 21.93], [4.45, 2.45, 22.0], [1.76, 3.92, 22.63], [5.32, 7.52, 22.79], [0.76, 1.02, 23.32], [4.45, 10.51, 23.36], [2.67, 6.9, 24.26], [6.35, 4.78, 24.29], [1.85, 9.91, 24.87], [5.44, 1.9, 25.03], [2.69, 3.33, 25.5], [6.39, 8.25, 25.52], [1.0, 5.85, 26.71], [0.17, 11.46, 27.02], [3.75, 0.14, 26.95], [6.31, 3.31, 27.68], [2.47, 8.47, 27.68], [5.29, 9.33, 28.09], [1.87, 2.12, 28.22], [6.26, 6.75, 28.92], [2.84, 4.8, 28.84], [2.63, 0.95, 62.42], [0.32, 0.95, 61.12], [0.33, 0.95, 58.33], [2.64, 0.96, 57.04], [1.44, 2.88, 53.89], [2.67, 0.95, 52.6], [2.67, 0.95, 49.81], [1.44, 2.89, 48.52], [2.65, 0.95, 45.38], [0.33, 0.95, 44.08], [0.33, 0.95, 41.3], [2.64, 0.96, 40.01], [1.44, 2.88, 36.86], [2.67, 0.95, 35.58], [2.67, 0.91, 32.8], [1.42, 2.85, 31.55], [2.63, 4.82, 62.42], [0.32, 4.82, 61.12], [0.33, 4.82, 58.33], [2.64, 4.82, 57.04], [1.44, 6.75, 53.89], [2.67, 4.81, 52.6], [2.67, 4.82, 49.81], [1.44, 6.75, 48.52], [2.65, 4.82, 45.38], [0.33, 4.82, 44.08], [0.33, 4.82, 41.3], [2.64, 4.82, 40.01], [1.44, 6.75, 36.86], [2.67, 4.81, 35.55], [2.71, 4.84, 32.75], [1.48, 6.76, 31.48], [6.18, 2.88, 62.42], [3.86, 2.88, 61.12], [3.87, 2.89, 58.33], [6.19, 2.89, 57.04], [4.98, 4.81, 53.89], [6.21, 2.88, 52.6], [6.21, 2.88, 49.81], [4.98, 4.82, 48.52], [6.19, 2.88, 45.38], [3.87, 2.88, 44.08], [3.87, 2.89, 41.3], [6.19, 2.89, 40.01], [4.98, 4.81, 36.86], [6.21, 2.88, 35.58], [6.17, 2.88, 32.81], [5.02, 4.8, 31.49], [2.63, 8.68, 62.42], [0.32, 8.68, 61.12], [0.33, 8.69, 58.33], [2.64, 8.69, 57.04], [1.44, 10.61, 53.89], [2.67, 8.68, 52.6], [2.67, 8.68, 49.81], [1.44, 10.62, 48.52], [2.65, 8.68, 45.38], [0.33, 8.68, 44.08], [0.33, 8.69, 41.3], [2.64, 8.69, 40.01], [1.44, 10.61, 36.86], [2.67, 8.68, 35.58], [2.63, 8.68, 32.8], [1.42, 10.62, 31.46], [6.18, 6.75, 62.42], [3.86, 6.75, 61.12], [3.87, 6.75, 58.33], [6.19, 6.75, 57.04], [4.98, 8.68, 53.89], [6.21, 6.75, 52.6], [6.21, 6.75, 49.81], [4.98, 8.68, 48.52], [6.19, 6.75, 45.38], [3.87, 6.75, 44.08], [3.87, 6.75, 41.3], [6.19, 6.75, 40.01], [4.98, 8.68, 36.86], [6.21, 6.75, 35.54], [6.26, 6.74, 32.74], [4.96, 8.73, 31.54], [6.18, 10.62, 62.42], [3.86, 10.62, 61.12], [3.87, 10.62, 58.33], [6.19, 10.62, 57.04], [4.98, 0.95, 53.89], [6.21, 10.61, 52.6], [6.21, 10.62, 49.81], [4.98, 0.95, 48.52], [6.19, 10.61, 45.38], [3.87, 10.61, 44.08], [3.87, 10.62, 41.3], [6.19, 10.62, 40.01], [4.98, 0.95, 36.86], [6.21, 10.62, 35.58], [6.21, 10.65, 32.8], [4.96, 0.95, 31.46]], "largest_force_eV_per_A": 0.078}, "run_times": ["structure search with the learned potential PET-MAD and D3 (156 atoms): 205 s on 16 vCPUs (AMD EPYC).", "r²SCAN+rVV10 potentials and edges of a bulk crystal in our DFT code, 2 runs (8 to 30 atoms): 7 to 19 s each on 16 vCPUs (AMD EPYC, Intel Xeon).", "HSE06 band edges of a bulk crystal in our DFT code (30 atoms): 23 s on 60 vCPUs (AMD EPYC).", "HSE06 band edges of a bulk crystal in our DFT code (8 atoms): 10 s on 16 vCPUs (AMD EPYC).", "r²SCAN+rVV10 relaxation of a slab in our DFT code, 7 runs (60 to 156 atoms): 64 to 611 s each on 16 vCPUs (AMD EPYC, Intel Xeon).", "r²SCAN+rVV10 single point of a slab in our DFT code, 7 runs (60 to 156 atoms): 34 to 334 s each on 16 vCPUs (AMD EPYC, Intel Xeon)."]}